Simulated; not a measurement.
{"material": "R-3m Th₃N₄(0001) on R-3m MgCN₂(01-12)", "family": "junctions of semiconductors and insulators", "design": {"substrate": "MgCN2", "film": "Th3N4", "fit": 1}, "method": "One abrupt interface between two stoichiometric slabs in vacuum, at 0 K, with the film strained to the substrate. Indices are on the axes of each space group's standard setting. Each crystal was relaxed beforehand in r²SCAN+rVV10 in VASP. The learned potential PET-MAD ranked its faces and endings, and with D3 chose the arrangement, and but for magnetic metals and some other magnets set the film's thinning and inner displacements and each slab's far face, which DFT holds as they are. r²SCAN+rVV10 in our DFT code (PAW, 480 eV, dipole correction) relaxed up to 6 Å on each side of the interface, and the same atoms of each slab alone, for up to three pairs of endings. The values are those of the pair with the highest work of separation less the cost of its two cuts, which is the potential's less what the bare slabs gain in DFT. Band edges are those of the unstrained bulk crystals in HSE06, plus any spin–orbit shift from r²SCAN in VASP, lined up by the atoms' potentials in each slab's middle, and followed to the interface along any field there.", "check_against_measurements": {"summary": "The valence offsets were compared with published measurements on 103 pairs, whatever face was measured, and the conduction offsets on 40, many of them derived from measured gaps. They were 0.91 and 0.93 eV off (root mean square). Half of the valence offsets were within 0.38 eV, but 19 missed by over 1 eV, and the worst by 3.9 eV. Sorted afterwards, those with a face that is said to be made neutral by a partly filled plane, or with a warning of a field, did no better than predicting no change, and those with a gap of over 6 eV were about 1.2 eV off. The work and the dipole are unchecked. About a fifth of the library was added after this comparison: most of its magnets, ordered alloys and semimetals, every crystal of over 24 atoms, and those with Pr, Nd or a noble gas.", "properties": {"valence offset": {"bar": "missed, with a mean error in a change of 0.92 eV, against a bar of 0.35 and 1.76 for predicting no change", "least_change_taken_as_resolved": "0.95 eV"}, "conduction offset": {"bar": "missed, with a mean error in a change of 0.70 eV, against a bar of 0.35 and 1.42 for predicting no change", "least_change_taken_as_resolved": "0.95 eV"}}}, "known_limit": "Our DFT code often warns that a k-mesh, which is shifted off Γ, lacks the crystal's symmetry. For 107 bulk crystals with that warning, the HSE06 gaps were within 0.1 eV of VASP's. Its effect on the slabs is untested.", "warnings": ["Nothing tests how far the two crystals would react in time, or whether this interface could be grown. Other faces, endings or oxygen contents can give very different values."], "substrate": {"formula": "MgCN2", "space_group": "R-3m", "lattice_lengths_A": [3.243, 3.243, 14.116], "face": "(01-12)", "cells_in_the_ending": 1, "outer_planes_before_relaxing": "N, MgC at 0.5 Å, N at 0.9 Å, N at 2.6 Å", "on_the_relaxed_bare_face": "each element's outermost atom lies at a depth of 0.0 Å for N, 0.3 Å for C and 0.5 Å for Mg", "hse06_gap_eV": 5.03, "r2scan_rvv10_gap_without_spin_orbit_coupling_eV": 4.21, "spin_orbit_coupling_included": false, "bare_ionisation_energy_eV": 6.16, "bare_electron_affinity_eV": 1.13}, "film": {"formula": "Th3N4", "space_group": "R-3m", "lattice_lengths_A": [3.872, 3.872, 27.299], "face": "(0001)", "cells_in_the_ending": 1, "outer_planes_before_relaxing": "N, Th at 0.6 Å, N at 2.4 Å", "on_the_relaxed_bare_face": "each element's outermost atom lies at a depth of 0.0 Å for N and 0.5 Å for Th", "note": "The lattice lengths are the unstrained crystal's, and the bare levels the strained film's.", "hse06_gap_eV": 2.23, "r2scan_rvv10_gap_without_spin_orbit_coupling_eV": 1.74, "spin_orbit_coupling_included": true, "bare_ionisation_energy_eV": 4.74, "bare_electron_affinity_eV": 2.51}, "fit": "5 cells of Th₃N₄(0001) on 4 of MgCN₂(01-12), with [10-10] along [2-1-10], in 65.7 Å² and 182 atoms; the film is strained by +4.6% and −3.3% in the plane and −0.5% along its normal", "values": {"valence_offset_eV": 1.37, "conduction_offset_eV": -1.42, "work_of_separation_J_per_m2": 0.88, "shortest_distance_across_A": 2.21, "interface_dipole_eV": -0.05, "alignment": "straddling (type I), with the lower conduction edge in Th₃N₄ and the higher valence edge in Th₃N₄"}, "standard_errors": {}, "definitions": {"valence_offset_eV": "The film's valence edge less the substrate's.", "conduction_offset_eV": "The film's conduction edge less the substrate's.", "work_of_separation_J_per_m2": "The energy to part the interface into two relaxed slabs, with the film still strained.", "shortest_distance_across_A": "The shortest distance between an atom of the substrate and one of the film.", "interface_dipole_eV": "How far joining raises the film's levels against the substrate's, from where a common vacuum level puts them."}, "search": ["the learned potential PET-MAD, with D3's dispersion, relaxed 32 placings, and has a work of separation of 0.91 J/m² for this one", "MgCN₂ ends, before relaxing and in one cell of its face, in N, MgC at 0.5 Å, N at 0.9 Å, N at 2.6 Å", "Th₃N₄ ends, before relaxing and in one cell of its face, in N, Th at 0.6 Å, N at 2.4 Å"], "other_endings": [], "bonding": "shortest distance across 2.21 Å (N–Mg, the film's atom first); contacts within 1.17 times their covalent radii and 0.7 Å of both atoms' shortest: N–Mg 4.6 per nm² at 2.21–2.40 Å, Th–N 6.1 per nm² at 2.62–3.10 Å, Th–C 4.6 per nm² at 3.09–3.28 Å, Th–Mg 1.5 per nm² at 3.58 Å", "structure": {"cell_A": [[-6.486, 0.0, 0.0], [-3.243, -10.128, 0.0], [0.0, 0.0, 48.0]], "symbols": "N Mg C N N Mg C N N Mg C N N Mg C N N Mg C N N Mg C N N Mg C N N Mg C N N Mg C N N Mg C N N Mg C N N Mg C N N Mg C N N Mg C N N Mg C N N Mg C N N Mg C N N Mg C N N Mg C N N Mg C N N Mg C N N Mg C N N Mg C N N Mg C N N Mg C N N Mg C N N Mg C N N Mg C N N Th N Th N Th N N Th N Th N Th N N Th N Th N Th N N Th N Th N Th N N Th N Th N Th N N Th N Th N Th N N Th N Th N Th N N Th N Th N Th N N Th N Th N Th N N Th N Th N Th N", "substrate_atoms": 112, "positions_from_the_learned_potential_A": [[-4.87, -2.59, 6.64], [-3.24, -1.28, 7.08], [-4.86, -3.75, 6.96], [-4.86, -4.93, 7.33], [-3.24, -1.51, 9.21], [-4.87, -0.12, 9.57], [-6.49, -2.65, 9.62], [-6.49, -3.8, 10.03], [-4.86, -0.48, 11.75], [-6.49, -4.15, 12.21], [-4.86, -1.62, 12.21], [-4.86, -2.76, 12.66], [-3.24, -4.51, 14.36], [-4.86, -3.11, 14.82], [-3.24, -0.58, 14.82], [-6.49, -1.72, 15.27], [-4.86, -3.47, 16.97], [-6.49, -2.08, 17.42], [-4.86, -4.61, 17.42], [-4.86, -0.68, 17.88], [-3.27, -2.41, 19.66], [-4.86, -1.01, 19.92], [-6.47, -3.58, 20.1], [-6.49, -4.73, 20.51], [-5.06, -1.31, 22.95], [-6.48, -5.19, 22.66], [-5.03, -2.54, 23.03], [-4.97, -3.74, 23.15], [-1.62, -2.59, 6.64], [-6.49, -1.28, 7.08], [-1.62, -3.75, 6.96], [-1.62, -4.93, 7.33], [-6.49, -1.51, 9.21], [-1.62, -0.12, 9.57], [-3.24, -2.65, 9.62], [-3.24, -3.8, 10.03], [-1.62, -0.48, 11.75], [-3.24, -4.15, 12.21], [-1.62, -1.62, 12.21], [-1.62, -2.76, 12.66], [-6.49, -4.51, 14.36], [-1.62, -3.11, 14.82], [-6.49, -0.58, 14.82], [-3.24, -1.72, 15.27], [-1.62, -3.47, 16.97], [-3.24, -2.08, 17.42], [-1.62, -4.61, 17.42], [-1.62, -0.68, 17.88], [-6.46, -2.43, 19.69], [-1.65, -1.01, 20.01], [-3.24, -3.54, 20.1], [-3.21, -4.68, 20.55], [-1.6, -1.29, 22.17], [-3.18, -4.93, 22.76], [-1.51, -2.45, 22.54], [-1.44, -3.59, 22.97], [-4.87, -7.65, 6.64], [-3.24, -6.35, 7.08], [-4.86, -8.81, 6.96], [-4.86, -10.0, 7.33], [-3.24, -6.57, 9.21], [-4.87, -5.18, 9.57], [-6.49, -7.72, 9.62], [-6.49, -8.87, 10.03], [-4.86, -5.55, 11.75], [-6.49, -9.22, 12.21], [-4.86, -6.69, 12.21], [-4.86, -7.82, 12.66], [-3.24, -9.57, 14.36], [-4.86, -8.18, 14.82], [-3.24, -5.65, 14.82], [-6.49, -6.79, 15.27], [-4.86, -8.53, 16.97], [-6.49, -7.14, 17.42], [-4.86, -9.67, 17.42], [-4.86, -5.75, 17.88], [-3.23, -7.46, 19.6], [-4.85, -6.06, 20.02], [-6.54, -8.65, 20.14], [-6.57, -9.78, 20.61], [-4.78, -6.42, 22.17], [-3.2, -0.02, 22.82], [-4.79, -7.54, 22.61], [-4.81, -8.68, 23.07], [-8.11, -7.65, 6.64], [-6.49, -6.35, 7.08], [-8.11, -8.81, 6.96], [-8.11, -10.0, 7.33], [-6.49, -6.57, 9.21], [-8.11, -5.18, 9.57], [-3.24, -7.72, 9.62], [-3.24, -8.87, 10.03], [-8.11, -5.55, 11.75], [-3.24, -9.22, 12.21], [-8.11, -6.69, 12.21], [-8.11, -7.82, 12.66], [-6.49, -9.57, 14.36], [-8.11, -8.18, 14.82], [-6.49, -5.65, 14.82], [-3.24, -6.79, 15.27], [-8.11, -8.53, 16.97], [-3.24, -7.14, 17.42], [-8.11, -9.67, 17.42], [-8.11, -5.75, 17.88], [-6.49, -7.52, 19.66], [-8.1, -6.08, 20.03], [-3.21, -8.61, 20.0], [-3.2, -9.76, 20.41], [-8.15, -6.49, 22.4], [-3.27, -10.0, 22.44], [-8.14, -7.64, 22.82], [-8.14, -8.78, 23.27], [-6.56, -0.47, 41.36], [-4.28, -8.57, 40.83], [-2.63, -0.48, 38.92], [-0.42, -0.48, 37.76], [-4.81, -8.58, 36.57], [-2.76, -0.47, 34.72], [-0.5, -0.47, 34.16], [-2.71, -0.47, 32.28], [-0.45, -0.47, 31.72], [-4.87, -8.58, 29.87], [-2.78, -8.66, 28.55], [-0.57, -0.47, 27.79], [-5.28, -8.47, 25.63], [-3.03, -8.58, 26.03], [-3.32, -2.5, 41.36], [-4.28, -0.46, 40.83], [-5.87, -2.5, 38.92], [-3.66, -2.5, 37.76], [-4.81, -0.48, 36.57], [-6.0, -2.5, 34.72], [-3.74, -2.5, 34.16], [-5.95, -2.5, 32.28], [-3.69, -2.49, 31.72], [-4.87, -0.48, 29.87], [-2.72, -0.48, 28.7], [-3.6, -2.52, 27.46], [-5.16, -0.42, 25.58], [-2.9, -0.48, 25.02], [-3.32, -6.55, 41.36], [-4.28, -4.52, 40.83], [-5.87, -6.55, 38.92], [-3.66, -6.55, 37.76], [-4.81, -4.53, 36.57], [-6.0, -6.55, 34.72], [-3.74, -6.55, 34.16], [-5.95, -6.55, 32.28], [-3.69, -6.54, 31.72], [-4.87, -4.53, 29.87], [-2.78, -4.52, 28.76], [-4.03, -6.14, 27.41], [-5.16, -4.62, 25.79], [-2.99, -4.69, 24.96], [-6.56, -4.52, 41.36], [-1.04, -2.49, 40.83], [-2.63, -4.53, 38.92], [-6.91, -4.53, 37.76], [-1.57, -2.5, 36.57], [-2.76, -4.52, 34.72], [-6.98, -4.52, 34.16], [-2.71, -4.52, 32.28], [-6.93, -4.52, 31.72], [-1.63, -2.5, 29.87], [-6.01, -2.37, 28.55], [-7.29, -4.96, 27.36], [-2.03, -2.62, 25.6], [-6.24, -2.45, 25.97], [-6.56, -8.57, 41.36], [-7.52, -6.54, 40.83], [-9.12, -8.58, 38.92], [-6.91, -8.58, 37.76], [-8.06, -6.55, 36.57], [-2.76, -8.58, 34.72], [-6.98, -8.58, 34.16], [-9.19, -8.57, 32.28], [-6.93, -8.57, 31.72], [-8.11, -6.55, 29.87], [-6.02, -6.58, 28.76], [-6.89, -8.58, 27.48], [-8.39, -6.47, 25.79], [-6.21, -6.41, 24.91]], "relaxed_positions_A": [[-4.87, -2.59, 6.64], [-3.24, -1.28, 7.08], [-4.86, -3.75, 6.96], [-4.86, -4.93, 7.33], [-3.24, -1.51, 9.21], [-4.87, -0.12, 9.57], [-6.49, -2.65, 9.62], [-6.49, -3.8, 10.03], [-4.86, -0.48, 11.75], [-6.49, -4.15, 12.21], [-4.86, -1.62, 12.21], [-4.86, -2.76, 12.66], [-3.24, -4.51, 14.36], [-4.86, -3.11, 14.82], [-3.24, -0.58, 14.82], [-6.49, -1.72, 15.27], [-4.86, -3.47, 16.97], [-6.49, -2.08, 17.42], [-4.86, -4.61, 17.42], [-4.86, -0.68, 17.88], [-3.24, -2.42, 19.6], [-4.85, -1.06, 20.05], [-6.49, -3.6, 20.06], [-6.51, -4.74, 20.5], [-4.92, -1.36, 22.34], [-6.5, -5.2, 22.72], [-4.97, -2.54, 22.71], [-4.99, -3.7, 23.07], [-1.62, -2.59, 6.64], [-6.49, -1.28, 7.08], [-1.62, -3.75, 6.96], [-1.62, -4.93, 7.33], [-6.49, -1.51, 9.21], [-1.62, -0.12, 9.57], [-3.24, -2.65, 9.62], [-3.24, -3.8, 10.03], [-1.62, -0.48, 11.75], [-3.24, -4.15, 12.21], [-1.62, -1.62, 12.21], [-1.62, -2.76, 12.66], [-6.49, -4.51, 14.36], [-1.62, -3.11, 14.82], [-6.49, -0.58, 14.82], [-3.24, -1.72, 15.27], [-1.62, -3.47, 16.97], [-3.24, -2.08, 17.42], [-1.62, -4.61, 17.42], [-1.62, -0.68, 17.88], [-6.48, -2.45, 19.61], [-1.63, -1.03, 20.01], [-3.23, -3.56, 20.05], [-3.22, -4.69, 20.51], [-1.56, -1.28, 22.16], [-3.23, -4.9, 22.77], [-1.52, -2.46, 22.52], [-1.52, -3.6, 22.93], [-4.87, -7.65, 6.64], [-3.24, -6.35, 7.08], [-4.86, -8.81, 6.96], [-4.86, -10.0, 7.33], [-3.24, -6.57, 9.21], [-4.87, -5.18, 9.57], [-6.49, -7.72, 9.62], [-6.49, -8.87, 10.03], [-4.86, -5.55, 11.75], [-6.49, -9.22, 12.21], [-4.86, -6.69, 12.21], [-4.86, -7.82, 12.66], [-3.24, -9.57, 14.36], [-4.86, -8.18, 14.82], [-3.24, -5.65, 14.82], [-6.49, -6.79, 15.27], [-4.86, -8.53, 16.97], [-6.49, -7.14, 17.42], [-4.86, -9.67, 17.42], [-4.86, -5.75, 17.88], [-3.24, -7.46, 19.58], [-4.86, -6.07, 20.03], [-6.5, -8.64, 20.07], [-6.5, -9.78, 20.51], [-4.79, -6.4, 22.15], [-3.19, -0.03, 22.78], [-4.81, -7.54, 22.56], [-4.83, -8.68, 23.01], [-8.11, -7.65, 6.64], [-6.49, -6.35, 7.08], [-8.11, -8.81, 6.96], [-8.11, -10.0, 7.33], [-6.49, -6.57, 9.21], [-8.11, -5.18, 9.57], [-3.24, -7.72, 9.62], [-3.24, -8.87, 10.03], [-8.11, -5.55, 11.75], [-3.24, -9.22, 12.21], [-8.11, -6.69, 12.21], [-8.11, -7.82, 12.66], [-6.49, -9.57, 14.36], [-8.11, -8.18, 14.82], [-6.49, -5.65, 14.82], [-3.24, -6.79, 15.27], [-8.11, -8.53, 16.97], [-3.24, -7.14, 17.42], [-8.11, -9.67, 17.42], [-8.11, -5.75, 17.88], [-6.5, -7.5, 19.62], [-8.12, -6.09, 20.07], [-3.23, -8.61, 19.97], [-3.22, -9.77, 20.36], [-8.2, -6.47, 22.36], [-3.25, -10.01, 22.42], [-8.14, -7.65, 22.73], [-8.1, -8.8, 23.11], [-6.71, -0.34, 41.33], [-4.43, -8.44, 40.8], [-2.78, -0.35, 38.89], [-0.57, -0.35, 37.72], [-4.97, -8.45, 36.53], [-2.91, -0.35, 34.68], [-0.65, -0.35, 34.13], [-2.86, -0.35, 32.24], [-0.6, -0.34, 31.69], [-5.02, -8.46, 29.84], [-2.93, -8.47, 28.56], [-0.71, -0.38, 27.67], [-5.33, -8.39, 25.56], [-3.1, -8.46, 25.72], [-3.47, -2.37, 41.33], [-4.43, -0.34, 40.8], [-6.03, -2.38, 38.89], [-3.82, -2.38, 37.72], [-4.97, -0.35, 36.53], [-6.15, -2.37, 34.68], [-3.89, -2.37, 34.13], [-6.1, -2.37, 32.24], [-3.84, -2.37, 31.69], [-5.02, -0.35, 29.84], [-2.85, -0.35, 28.67], [-3.88, -2.34, 27.4], [-5.19, -0.32, 25.72], [-2.97, -0.41, 24.94], [-3.47, -6.42, 41.33], [-4.43, -4.39, 40.8], [-6.03, -6.43, 38.89], [-3.82, -6.43, 37.72], [-4.97, -4.4, 36.53], [-6.15, -6.42, 34.68], [-3.89, -6.42, 34.13], [-6.1, -6.42, 32.24], [-3.84, -6.42, 31.69], [-5.02, -4.4, 29.84], [-2.89, -4.42, 28.7], [-4.03, -6.26, 27.52], [-5.25, -4.38, 25.71], [-3.05, -4.6, 25.01], [-6.71, -4.4, 41.33], [-1.19, -2.37, 40.8], [-2.78, -4.4, 38.89], [-7.06, -4.4, 37.72], [-1.72, -2.38, 36.53], [-2.91, -4.4, 34.68], [-7.13, -4.4, 34.13], [-2.86, -4.4, 32.24], [-7.08, -4.39, 31.69], [-1.78, -2.38, 29.84], [-6.14, -2.3, 28.62], [-7.3, -4.61, 27.38], [-2.06, -2.48, 25.56], [-6.3, -2.28, 25.48], [-6.71, -8.45, 41.33], [-7.67, -6.42, 40.8], [-9.27, -8.46, 38.89], [-7.06, -8.45, 37.72], [-8.21, -6.43, 36.53], [-2.91, -8.45, 34.68], [-7.13, -8.45, 34.13], [-9.34, -8.45, 32.24], [-7.08, -8.44, 31.69], [-8.26, -6.43, 29.84], [-6.12, -6.42, 28.71], [-7.09, -8.47, 27.4], [-8.45, -6.41, 25.75], [-6.27, -6.25, 24.87]], "largest_force_eV_per_A": 0.192}, "run_times": ["structure search with the learned potential PET-MAD and D3 (182 atoms): 902 s on 16 vCPUs (AMD EPYC).", "r²SCAN+rVV10 potentials and edges of a bulk crystal in our DFT code, 2 runs (4 to 7 atoms): 4 to 6 s each on 16 vCPUs (AMD EPYC).", "HSE06 band edges of a bulk crystal in our DFT code, 2 runs (4 to 7 atoms): 6 to 7 s each on 16 vCPUs (AMD EPYC).", "r²SCAN+rVV10 relaxation of a slab in our DFT code, 4 runs (70 to 182 atoms): 73 to 1,781 s each on 16 vCPUs (AMD EPYC, Intel Xeon).", "r²SCAN+rVV10 single point of a slab in our DFT code, 3 runs (70 to 182 atoms): 35 to 144 s each on 16 vCPUs (AMD EPYC, Intel Xeon)."]}